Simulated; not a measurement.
{"material": "Ag3In", "structure_type": "space group Pm-3m", "space_group": "Pm-3m (221)", "method": "Plane-wave PAW DFT, on a perfect, fully ordered crystal. r²SCAN, PBEsol and RPBE each relaxed it at 0 K within its space group, and searched its primitive cell for a lower electronic or magnetic state. Each keeps its own lattice. The main method is r²SCAN, whose lattice and moments any further method takes, with no such search. Spin–orbit coupling is left out unless it's named. The values are thermal means at 295 K over the interpolated bands' Fermi surface, of both spins. ρλ is the resistivity times the mean free path if every state has the same path, and at equal specularity and reflection a lower one usually means that walls and grain boundaries cost less. Its mean is that of the mean conductivity. The ballistic conductance is per area of the named plane. Sheets are counted in the double-zone scheme where the space group sticks bands together. A separate HSE06 run did search for a lower state, and the doubts give its result. These values have no lab check of their own.", "conventional_cell_by_method": {"r²SCAN": {"a_A": 4.1876}, "PBEsol": {"a_A": 4.1392}, "RPBE": {"a_A": 4.299}}, "primitive_cell_in_r²SCAN": {"vectors_A": [[4.1876, 0.0, 0.0], [0.0, 4.1876, 0.0], [0.0, 0.0, 4.1876]], "fractional_sites": [["Ag", 0.0, 0.5, 0.5], ["Ag", 0.5, 0.0, 0.5], ["Ag", 0.5, 0.5, 0.0], ["In", 0.0, 0.0, 0.0]]}, "by_method": {"r²SCAN": {"rho_lambda_1e-16_ohm_m2": 9.12, "ballistic_conductance_1e15_S_m2": {"(001)": 0.793, "(110)": 0.844, "(111)": 0.829, "mean over all planes": 0.823}, "area_of_both_spins_per_A2": 33.5, "mean_speed_1e5_m_s": 13.7, "states_per_eV_and_atom": 0.289}, "PBEsol": {"rho_lambda_1e-16_ohm_m2": 9.0, "ballistic_conductance_1e15_S_m2": {"(001)": 0.805, "(110)": 0.854, "(111)": 0.835, "mean over all planes": 0.833}, "area_of_both_spins_per_A2": 34.0, "mean_speed_1e5_m_s": 13.2, "states_per_eV_and_atom": 0.292}, "RPBE": {"rho_lambda_1e-16_ohm_m2": 9.5, "ballistic_conductance_1e15_S_m2": {"(001)": 0.756, "(110)": 0.81, "(111)": 0.804, "mean over all planes": 0.79}, "area_of_both_spins_per_A2": 32.2, "mean_speed_1e5_m_s": 12.7, "states_per_eV_and_atom": 0.326}, "r²SCAN with spin–orbit coupling": {"rho_lambda_1e-16_ohm_m2": 9.19, "ballistic_conductance_1e15_S_m2": {"(001)": 0.785, "(110)": 0.837, "(111)": 0.822, "mean over all planes": 0.816}, "area_of_both_spins_per_A2": 33.3, "mean_speed_1e5_m_s": 13.7, "states_per_eV_and_atom": 0.29}, "LAK": {"rho_lambda_1e-16_ohm_m2": 9.13, "ballistic_conductance_1e15_S_m2": {"(001)": 0.79, "(110)": 0.843, "(111)": 0.832, "mean over all planes": 0.822}, "area_of_both_spins_per_A2": 33.5, "mean_speed_1e5_m_s": 13.9, "states_per_eV_and_atom": 0.287}, "TASK": {"rho_lambda_1e-16_ohm_m2": 9.07, "ballistic_conductance_1e15_S_m2": {"(001)": 0.796, "(110)": 0.849, "(111)": 0.838, "mean over all planes": 0.827}, "area_of_both_spins_per_A2": 33.7, "mean_speed_1e5_m_s": 14.7, "states_per_eV_and_atom": 0.272}, "HSE06": {"rho_lambda_1e-16_ohm_m2": 9.18, "ballistic_conductance_1e15_S_m2": {"(001)": 0.784, "(110)": 0.839, "(111)": 0.826, "mean over all planes": 0.817}, "area_of_both_spins_per_A2": 33.3, "mean_speed_1e5_m_s": 15.2, "states_per_eV_and_atom": 0.262}}, "mean_rho_lambda": {"range_across_methods_as_percent_of_their_mean": 5.4, "over_copper's_in_the_same_functional": {"r²SCAN": 1.39, "PBEsol": 1.38, "RPBE": 1.37, "r²SCAN with spin–orbit coupling": 1.4, "LAK": 1.38, "TASK": 1.38, "HSE06": 1.39}}, "sheets_in_r²SCAN_at_0_K_with_at_least_1_percent_of_the_area": [{"copies": 1, "form": "open", "percent_of_the_area": 49.0, "mean_speed_1e5_m_s": 13.4}, {"copies": 3, "form": "closed, around holes", "percent_of_the_area": 49.0, "mean_speed_1e5_m_s": 14.2}, {"copies": 1, "form": "closed, around electrons", "percent_of_the_area": 2.0, "mean_speed_1e5_m_s": 7.74}], "percent_of_the_projected_states_within_0.1_eV_of_the_Fermi_level_in_r²SCAN": {"Ag s": 18, "Ag p": 10, "Ag d": 14, "In s": 9, "In p": 49}, "notes_on_the_results": {"doubts": ["In HSE06 the program warned of a possible lower state, with a gap or unpaired spins, though true metals can get that warning too. A search of the primitive cell found none."]}, "run_times": ["r²SCAN relaxation of the crystal, with a search for lower electronic states, in the DFT code (4 atoms): 26 s on 32 vCPUs (Intel Xeon).", "PBEsol relaxation of the crystal, with a search for lower electronic states, in the DFT code (4 atoms): 18 s on 32 vCPUs (AMD EPYC 9755).", "RPBE relaxation of the crystal, with a search for lower electronic states, in the DFT code (4 atoms): 18 s on 32 vCPUs (Intel Xeon).", "r²SCAN Fermi surface, in the DFT code (4 atoms): 9 s on 16 vCPUs (Intel Xeon 6975P-C).", "PBEsol Fermi surface, in the DFT code (4 atoms): 20 s on 16 vCPUs (Intel Xeon).", "RPBE Fermi surface, in the DFT code (4 atoms): 6 s on 16 vCPUs (Intel Xeon 6975P-C).", "r²SCAN with spin–orbit coupling Fermi surface, in the DFT code (4 atoms): 19 s on 16 vCPUs (Intel Xeon 6975P-C).", "LAK Fermi surface, in the DFT code (4 atoms): 8 s on 16 vCPUs (AMD EPYC).", "TASK Fermi surface, in the DFT code (4 atoms): 9 s on 16 vCPUs (Intel Xeon 6975P-C).", "HSE06 Fermi surface, in the DFT code (4 atoms): 11 s on 16 vCPUs (AMD EPYC).", "HSE06 Fermi surface after a search for lower electronic states, in the DFT code (4 atoms): 67 s on 16 vCPUs (Intel Xeon 6975P-C)."]}